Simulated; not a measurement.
{"reaction": "SiH3N(CH3)2 + CH3SH → SiH3SCH3 + HN(CH3)2", "what": "Protolysis in the gas: the CH3S of CH3SH takes the place of N(CH3)2 on Si, and that leaves with its H.", "about": "One reaction of two uncharged molecules in the gas. The first is a precursor for atomic layer or chemical vapour deposition, a fragment of one or the product of its earlier exchanges, and the other a co-reactant, etchant, by-product or radical that it may meet. Such reactions run where doses overlap, and are only analogues of those on a surface. The reaction was listed by rule, so the same pair may react faster in another way, and its molecules may never have been made. Each is taken as a monomer, though some, such as BH3 and many of Al's, dimerise. Formulas show which atoms are joined, and no multiple bonds.", "method": {"program": "PySCF 2.15.1, in Gaussian basis sets with density fitting. Elements beyond Kr have scalar-relativistic core potentials, and lighter ones no relativity.", "search": "The learned potential OrbMol-v2 searched each molecule's shapes, conformers and spins. It sought the path from random guesses with the bonds half made, and by drawing the free molecules together, and followed each saddle down on both sides. Isomers of one complex are taken to interconvert freely.", "structures": "The lowest few forms of each molecule and the lowest path's saddles were relaxed in ωB97X-D3(BJ), in def2-TZVP with def2-SVP on C and H. So were that path's intermediates, and the reactants' complex and the deepest one where the potential binds them by over 34 kJ/mol, in one whole spin. That functional also gave the harmonic vibrations (by finite differences), the dipoles, the Mayer bond orders and the Hirshfeld charges, whose free atoms are spherical, spin-restricted Hartree–Fock ones.", "energies": "Single points on those structures in def2-TZVPD, with no counterpoise correction. ωB97M-V is the main method, and each molecule has the spin that is lowest in it. Open shells are unrestricted, and so is a singlet saddle, pair's complex or molecule with a partly filled d shell, where ωB97X-D3(BJ) finds that lower. Those states were tested for stability only in that functional, from which the others start. The d⁰ molecules of Cr, Ru and Os were tested too, unless a doubt says otherwise, but are taken as open shells only where all four functionals prefer that by 8 kJ/mol or more, since exact exchange favours it. Other singlet molecules are restricted and untested. r²SCAN has no exact exchange, and usually puts barriers too low. Spin–orbit coupling is left out, but for the levels of free O, OH and halogen atoms, which are from separate first-order PBE0 runs in our DFT code.", "CCSD(T)": "On restricted Hartree–Fock orbitals with a frozen core, in def2-TZVPP, plus MP2's change on going to def2-QZVPP. It isn't extrapolated to a complete basis. Transition metals' outer s and p shells, and the d shells of Ga to Br and In to I, are correlated in these valence bases with no counterpoise correction, which overbinds their saddles and complexes (by up to 26 kJ/mol, or 39%, in a few tests in MP2).", "thermal_terms": "Ideal gases at 1 bar, of rigid rotors with unscaled harmonic vibrations, each in one conformer. The entropy of modes under about 100 cm⁻¹ is damped by Grimme's formula. All the methods share these terms.", "rates": "Transition-state theory from the free reactants over each saddle, with Eckart's tunnelling. That is in series with their meeting, as hard spheres 5 Å across, and with the products' parting, by detailed balance with such a meeting (or for a single product, with its falling apart at kT/h). They're forward rates, in the limit of high pressure, with any complex in a steady state. An error of 10 kJ/mol changes one eightfold at 300 °C. The shared entropies' error can be tenfold too, and isn't in the spread."}, "known_errors": ["Against measurements on small molecules, ωB97M-V missed three of our five marks. Its reaction enthalpies are off by 7 kJ/mol on average (8%) in 27 cases with no transition metal, which passed, and by 20 (24%) in 14 with one, which missed. Its 16 rates of abstraction are off threefold on average, which passed. Its 12 other rates are off twentyfold, and their changes between like cases by 106%, which missed. The worst are its only two of transition metals: Ti(NMe2)4 with NH3 is ten million times too slow, for no known reason, and Fe(CO)4 with H2, which changes spin, 20,000 times too fast. Its 20 activation energies are off by 7 kJ/mol (42%), which missed. In that order CCSD(T), which lacks that Ti case, is off by 6%, 16%, elevenfold, eightfold and 21%. Four more cases have no calculated rate. Nearly all the rates are of silanes and germanes, and none is of Mo, W, Ru, Rh or Ir, nor of an exchange between centres, a silylation, an addition to an oxo or a transfer of O.", "In 47 random cases with a rate, most of them small, a separate search from other random starts gave one over ten times higher in 1 (2%), by 300,000 times, and over ten times lower in 2.", "DFT refines only the potential's lowest saddle for a stage, unless that fails. "], "molecules": {"SiH3N(CH3)2": {"spin": "singlet", "reacting_bonds": ["Si–N 1.72 Å, order 1.11"], "charges_e": ["Si +0.34"], "dipole_D": 1.06, "symmetry_number": 1}, "CH3SH": {"spin": "singlet", "reacting_bonds": ["H–S 1.34 Å, order 0.98"], "dipole_D": 1.59, "symmetry_number": 1}, "SiH3SCH3": {"spin": "singlet", "reacting_bonds": ["Si–S 2.12 Å, order 1.14"], "charges_e": ["Si +0.28"], "dipole_D": 1.46, "symmetry_number": 1}, "HN(CH3)2": {"spin": "singlet", "reacting_bonds": ["H–N 1.01 Å, order 0.98"], "dipole_D": 1.07, "symmetry_number": 1}}, "reaction_enthalpy_at_298_K_kJ_mol": {"ωB97M-V": -2.6, "PW6B95-D3(BJ)": -6.2, "PBE0-D3(BJ)": -9.9, "r²SCAN-D4": -7.8, "CCSD(T)": -2.8, "range": "7.3 kJ/mol, of values near zero", "signs": "agree"}, "of_which_zero_point_kJ_mol": 8.0, "reaction_entropy_at_298_K_J_mol_K": 1.3, "ωB97M-V_reaction_free_energy_at_1_bar_kJ_mol": {"100 °C": -3.1, "200 °C": -3.2, "300 °C": -3.3, "400 °C": -3.3}, "paths": [{"whole_spin": "singlet", "tries": 128, "path": "The lowest found. A lower one may exist.", "stages": [{"imaginary_mode_cm-1": "558i", "enthalpy_over_the_free_reactants_at_298_K_kJ_mol": {"ωB97M-V": 63.7, "PW6B95-D3(BJ)": 63.6, "PBE0-D3(BJ)": 47.6, "r²SCAN-D4": 48.3, "CCSD(T)": 63.2, "range": "16.1 kJ/mol, 28% of their mean size", "signs": "agree"}, "of_which_zero_point_kJ_mol": 3.0, "entropy_at_298_K_J_mol_K": -168.1, "parting": ["Si–N 1.83 Å, order 0.82", "H–S 1.76 Å, order 0.52"], "forming": ["Si–S 2.93 Å, order 0.32", "H–N 1.18 Å, order 0.54"], "charge_on_the_first_reactants_atoms_e": 0.28, "structure_Å": "C 0.00 0.00 0.00; H -0.31 0.64 0.84; H 0.00 -1.05 0.33; H 1.02 0.27 -0.31; N -0.92 0.15 -1.14; C -0.89 1.48 -1.75; H 0.15 1.75 -2.01; H -1.49 1.46 -2.68; H -1.30 2.24 -1.07; Si -2.62 -0.45 -0.79; H -2.60 -1.78 -0.15; H -3.52 -0.18 -1.91; H -2.99 0.52 0.30; C -0.62 -3.39 -1.78; H -0.82 -4.38 -2.22; H 0.47 -3.27 -1.69; H -1.06 -3.38 -0.77; S -1.34 -2.10 -2.84; H -0.76 -0.70 -1.95"}]}], "rates": {"°C": [100, 200, 300, 400], "log10_rate_constant_cm3_per_molecule_and_s": {"ωB97M-V": [-24.1, -22.1, -20.8, -19.8], "PW6B95-D3(BJ)": [-24.1, -22.1, -20.8, -19.8], "PBE0-D3(BJ)": [-21.8, -20.3, -19.3, -18.6], "r²SCAN-D4": [-21.9, -20.4, -19.4, -18.6], "CCSD(T)": [-24.0, -22.0, -20.7, -19.8], "range": [2.3, 1.8, 1.5, 1.2]}, "ωB97M-V_log10_chance_per_collision": [-14.7, -12.8, -11.5, -10.6], "ωB97M-V_limited_at_300_°C_by": "a saddle", "ωB97M-V_tunnelling_factor_at_the_highest_saddle": [1.2, 1.1, 1.1, 1.1]}, "doubts": ["Some of these results are doubtful; see the notes after them."], "notes_on_the_results": {"doubts": ["On the potential the singlet saddle's descent towards the products stops in a strained form, about 37 kJ/mol over them. The way between the two wasn't sought, so the barrier may be higher."]}, "run_times": ["search over shapes, conformers and spins, with the learned potential OrbMol-v2, 4 runs (6 to 13 atoms): 13 to 25 s each on 4 vCPUs (AMD EPYC).", "ωB97X-D3(BJ) relaxations and vibrations, and single points in four functionals, in PySCF, 4 runs (6 to 13 atoms): 39 to 245 s each on 4 vCPUs (AMD EPYC, Intel Xeon).", "search for a reaction's path, with the learned potential OrbMol-v2, 2 runs (19 atoms): 354 to 607 s each on 16 vCPUs (AMD EPYC).", "ωB97X-D3(BJ) saddle search and vibrations, and single points in four functionals, in PySCF (19 atoms): 770 s on 8 vCPUs (AMD EPYC).", "CCSD(T) in a triple-zeta basis, and MP2 in that and a quadruple-zeta one, in PySCF (19 atoms): 1,890 s on 16 vCPUs (AMD EPYC).", "CCSD(T) in a triple-zeta basis, and MP2 in that and a quadruple-zeta one, in PySCF (13 atoms): 349 s on 8 vCPUs (AMD EPYC).", "CCSD(T) in a triple-zeta basis, and MP2 in that and a quadruple-zeta one, in PySCF, 3 runs (6 to 10 atoms): 28 to 191 s each on 4 vCPUs (AMD EPYC, Intel Xeon)."]}